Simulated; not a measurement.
{"material": "amorphous Si₄₉La₄₂Ti₉ oxynitride with 36% N", "family": "silicate, aluminate and oxynitride glasses", "design": {"Al": 0, "Mg": 0, "Sr": 0, "La": 42, "Y": 0, "Sc": 0, "Ta": 0, "Ti": 9, "nitrogen": 36}, "nominal_atomic_percent": {"Si": 19.47, "La": 16.69, "Ti": 3.58, "O": 38.57, "N": 21.7}, "method": "One small cell of this glass, which a learned potential quenched from the melt. r²SCAN in the DFT code relaxed the atoms without spin, in a cell whose volume the potential had set, and HSE06 was run on the result. A gap lies between a cell's highest filled and lowest empty levels at Γ, so tail and defect states count. The formation energy is from the elements' crystals and O₂ and N₂ molecules, with no correction. The quench is many orders of magnitude faster than any real melt's, and the glass has no hydrogen or pores, so a deposited film may be denser or lighter. This composition may crystallise, unmix or lose nitrogen when it is really melted.", "check_against_measurements": "None of these values has been checked against measurements.", "atoms_in_the_cell": {"La": 13, "N": 17, "O": 30, "Si": 15, "Ti": 3}, "shows_crystalline_order": false, "formation_energy_ev_per_atom": -2.574, "r2scan_gap_ev": 2.977, "hse06_gap_ev": 4.096, "relaxation": {"converged": true, "steps": 9, "energy_change_ev": -0.183, "largest_force_left_ev_per_angstrom": 0.051}, "structure_from_the_learned_potential": {"cubic_cell_side_angstrom": 10.344, "positions_angstrom": {"La": [[2.056, 8.535, 6.389], [6.847, 2.392, 10.278], [9.746, 1.204, 6.975], [4.063, 0.78, 2.886], [3.193, 3.97, 0.74], [3.119, 0.369, 9.499], [9.004, 7.881, 6.001], [5.567, 7.538, 2.412], [8.089, 0.538, 3.21], [5.647, 3.142, 6.611], [2.871, 5.028, 4.489], [9.689, 8.903, 9.825], [0.016, 4.986, 9.504]], "N": [[6.358, 6.094, 9.43], [2.133, 9.118, 3.622], [0.317, 3.744, 7.032], [4.565, 1.059, 5.531], [3.148, 3.284, 6.286], [3.58, 6.004, 9.682], [6.642, 4.028, 4.177], [0.693, 3.169, 1.384], [3.229, 8.563, 0.908], [1.981, 1.27, 7.263], [8.205, 6.895, 3.786], [7.826, 6.96, 1.107], [8.506, 4.795, 5.533], [5.657, 6.402, 4.541], [5.907, 9.658, 3.695], [0.639, 4.285, 4.219], [6.005, 4.714, 1.484]], "O": [[4.19, 3.448, 3.1], [8.845, 1.278, 1.07], [0.356, 0.756, 2.63], [8.896, 3.228, 3.054], [6.934, 7.12, 6.922], [1.19, 7.106, 10.224], [2.814, 8.473, 8.593], [9.936, 5.496, 1.996], [0.84, 0.608, 0.03], [5.532, 0.482, 9.244], [6.947, 10.033, 6.27], [5.003, 5.38, 7.275], [2.002, 3.485, 9.031], [7.104, 2.034, 7.858], [10.127, 10.042, 4.883], [8.233, 4.365, 10.261], [3.751, 1.714, 0.863], [2.772, 6.364, 2.541], [8.605, 0.407, 8.815], [7.273, 8.666, 8.962], [8.241, 1.953, 5.165], [3.236, 6.697, 5.954], [8.944, 6.748, 8.544], [4.65, 8.825, 6.143], [0.427, 6.366, 5.999], [2.047, 1.25, 4.526], [10.149, 8.103, 2.097], [5.011, 3.719, 9.203], [10.334, 9.104, 7.487], [6.286, 2.062, 2.374]], "Si": [[7.171, 5.504, 0.493], [1.868, 3.097, 7.452], [9.037, 6.878, 2.292], [1.058, 0.033, 3.902], [10.279, 4.807, 5.714], [8.196, 3.417, 4.528], [5.53, 9.976, 5.355], [10.317, 4.032, 2.684], [5.794, 3.611, 2.743], [2.805, 7.478, 9.912], [2.987, 1.614, 5.885], [4.912, 5.341, 8.921], [7.238, 5.686, 4.499], [7.338, 7.104, 8.519], [0.137, 1.546, 1.168]], "Ti": [[6.923, 0.085, 8.164], [5.07, 6.959, 6.17], [1.898, 7.921, 2.134]]}}, "structure_relaxed_by_dft": {"cubic_cell_side_angstrom": 10.344, "positions_angstrom": {"La": [[2.056, 8.561, 6.397], [6.83, 2.365, 10.248], [9.723, 1.197, 7.013], [4.067, 0.76, 2.86], [3.221, 3.97, 0.747], [3.053, 0.441, 9.471], [8.978, 7.935, 5.995], [5.571, 7.479, 2.404], [8.1, 0.552, 3.227], [5.639, 3.18, 6.585], [2.898, 5.006, 4.473], [9.647, 8.875, 9.821], [0.044, 4.984, 9.537]], "N": [[6.393, 6.066, 9.402], [2.14, 9.134, 3.627], [0.347, 3.81, 7.077], [4.574, 1.036, 5.534], [3.152, 3.279, 6.294], [3.608, 6.032, 9.729], [6.641, 4.007, 4.181], [0.689, 3.175, 1.398], [3.202, 8.584, 0.92], [1.928, 1.244, 7.206], [8.109, 6.883, 3.742], [7.886, 6.957, 1.056], [8.515, 4.8, 5.511], [5.608, 6.341, 4.558], [5.898, 9.645, 3.684], [0.646, 4.286, 4.246], [6.028, 4.736, 1.493]], "O": [[4.204, 3.454, 3.067], [8.823, 1.282, 1.116], [0.333, 0.757, 2.651], [8.893, 3.25, 3.055], [6.923, 7.081, 6.883], [1.191, 7.11, 10.249], [2.789, 8.494, 8.603], [9.954, 5.506, 2.024], [0.801, 0.635, 0.037], [5.53, 0.408, 9.241], [6.982, 10.009, 6.241], [4.967, 5.405, 7.294], [2.028, 3.355, 9.052], [7.043, 2.009, 7.815], [10.187, 10.065, 4.933], [8.252, 4.336, 10.264], [3.821, 1.727, 0.825], [2.799, 6.385, 2.554], [8.534, 0.475, 8.921], [7.336, 8.631, 8.859], [8.267, 1.952, 5.165], [3.214, 6.714, 5.952], [8.972, 6.7, 8.482], [4.682, 8.818, 6.178], [0.391, 6.425, 5.953], [2.087, 1.284, 4.486], [10.132, 8.109, 2.141], [5.008, 3.733, 9.21], [10.272, 9.158, 7.519], [6.297, 2.052, 2.368]], "Si": [[7.201, 5.499, 0.479], [1.87, 3.075, 7.454], [9.042, 6.878, 2.301], [1.08, 0.062, 3.911], [10.285, 4.841, 5.726], [8.207, 3.422, 4.529], [5.549, 9.955, 5.35], [10.32, 4.041, 2.707], [5.814, 3.607, 2.733], [2.795, 7.502, 9.923], [2.995, 1.613, 5.872], [4.913, 5.356, 8.93], [7.219, 5.665, 4.518], [7.37, 7.05, 8.464], [0.118, 1.559, 1.191]], "Ti": [[6.896, 0.056, 8.16], [5.039, 6.953, 6.17], [1.909, 7.932, 2.159]]}}, "run_times": ["a learned potential's quench at 7 K/ps in LAMMPS, 4 melts to a run, 4 runs (398 to 400 atoms): 3,505 to 3,554 s each on 4 vCPUs (AMD EPYC).", "a learned potential's quench of 6 small cells in LAMMPS (78 atoms): 197 s on 4 vCPUs (AMD EPYC).", "r²SCAN relaxation, 6 runs (78 atoms): 33 to 71 s each on 16 vCPUs (AMD EPYC, Intel Xeon).", "r²SCAN single point, 6 runs (78 atoms): 9 to 15 s each on 16 vCPUs (AMD EPYC, Intel Xeon).", "HSE06 single point, 6 runs (78 atoms): 15 to 36 s each on 16 vCPUs (AMD EPYC, Intel Xeon)."]}